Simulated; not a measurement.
{"property": "cleavage with guests", "host": "Si", "host_structure": "diamond-cubic", "plane": "(1 1 1)", "guest": "Ti on Si sites", "coverage": "1.95 per nm², which is 1 in 4 of the plane's own cells", "series": ["The cleavage of diamond-cubic Si on (1 1 1), with guests on Si sites, 1 in 4 cells", "The cleavage of diamond-cubic Si on (1 1 1), with Ti on Si sites"], "definition": "The guests lie in an ordered sheet at the cut. The work of separation is the energy to part the crystal at a cut, per unit area, and so is the sum of the two new faces' energies. The rigid one moves the two sides apart with no atom relaxed, and the traction is its slope with the opening. The relaxed work's change for each guest is the guest's energy on the new face less that in the crystal, which is the segregation energy in Rice and Wang's theory of embrittlement. A negative one weakens the crystal. The number of guests is fixed, as in a fast fracture, and every cell is neutral. The relaxed work takes them from their lowest form in the crystal to their lowest on a face, and the rigid one parts the crystal as it has relaxed around them. The rigid values are those of one cut. The cut one layer further along, or one that leaves the guests on the other half, can be weaker. Other defects of the same atoms in the crystal, such as an interstitial guest beside a vacancy, weren't searched, and may be lower. The z axis is the plane's normal, so a slab's upper face is (1 1 1).", "method": "r²SCAN in VASP 6.6.1 (a patched build), on 48 sites that are 18.8 Å thick, in a cell of 7.69 × 7.69 Å at 60°, with about 12.5 Å of vacuum once they're apart. The learned potential PET-MAD ranked the plane's cuts, of which r²SCAN's lowest was taken, and searched the clean faces for a reconstruction in this cell. It then relaxed the guest from the faces' outermost Si sites, and from each sort of Si site in the crystal, in 99 relaxations. r²SCAN relaxed the lowest forms, and every value and structure here is DFT's. In the crystal the plane's lattice and the cell's lean were held, and its height relaxed on the coarser mesh, so the traction at no opening isn't quite zero. Moments were tried with the guest in the crystal and on a face. Proposed forms in which a layer peels off, or a whole dense plane of a clean face slides onto other sites, were left out, since in a metastable crystal they begin another phase. The slab's middle, with 16 of its atoms, was held as in the crystal. The rest was relaxed on 9 k-points, and the energy is on 25 k-points, with Gaussian smearing of 0.1 eV and, where its faces differ, a dipole correction. A relaxation had that only if the slab has a gap and its two vacuum levels differ by over 1 eV. The closed cell has the same points in the plane, and its cut was opened by lengthening its third vector, with fewer points along that as it opens. All values are from plane waves to 600 eV and the PAW datasets Si and Ti_sv_GW. Stresses were corrected for the basis's Pulay stress. Moments, parallel on each face, were tried on the atoms that lose bonds, in the rigid cut and in any low slab with a gap under 0.6 eV. A magnetic state is given if it's over 4 meV lower, so where moments are just setting in, a traction can be too high by a few per cent of the peak. PBEsol and r²SCAN+rVV10 repeated the key energies, and the traction at r²SCAN's peak, as single points on its structures, strained to their own lattices, but for r²SCAN+rVV10, which is on r²SCAN's. HSE06 repeated the relaxed work on the unstrained structures and 4 k-points, with r²SCAN's change to the finer mesh added. The other functionals had the starting moments of r²SCAN's magnetic states, and tried no others. Bader's charges are from critic2. Its grid moves them by up to 0.07 e among the perfect crystal's like atoms, whose mean is given. In Si's buckled faces they make the raised atoms positive, though those are usually held to take the electrons, so they aren't a measure of how the dangling bonds are filled. Neighbours are listed out to 2.87 Å, or to 1.22 times the nearest one's distance if that is more, and gaps are those on the k-mesh. There is no spin–orbit coupling, zero-point motion or temperature.", "known_errors": "Values of this sort haven't been checked against measurements. In a few tests, a finer k-mesh, a thicker slab or single points in a second code, our DFT code, moved a guest's change in the relaxed work by about 0.01 eV, or under 1% of its cell's work. A harder search of 9 random cases moved none by over 0.01 eV. Those forms are included, but a face, or a guest on a site, may have a lower one too. The changes in the rigid work and the traction depend far more on the guest's form, and on how it lies to the cut: with N in AlN, two equally low forms give the first as 0.0 and −1.0 eV. ", "doubts": ["Some of these results are doubtful; see the notes after them."], "change_in_the_relaxed_work_eV_per_guest": {"r2SCAN": -1.7, "PBEsol": -2.24, "r2SCAN+rVV10": -1.78, "HSE06": -1.77}, "agreement_on_that_change": "The methods agree on the sign. They span 0.54 eV, or 29% of their mean size.", "change_in_the_relaxed_work_percent": {"r2SCAN": -17.5, "PBEsol": -24.8, "r2SCAN+rVV10": -16.8, "HSE06": -18.1}, "change_in_the_rigid_work_eV_per_guest": {"r2SCAN": -0.44, "PBEsol": -0.79, "r2SCAN+rVV10": -0.45}, "change_in_the_peak_traction_percent": {"r2SCAN": -7.8, "PBEsol": -7.5, "r2SCAN+rVV10": -7.5}, "agreement_on_the_traction's_change": "The methods agree on the sign. They span 0.3 percentage points, or 4% of their mean size.", "relaxed_work_of_separation_J_per_m2": {"with_guests": {"r2SCAN": 2.5, "PBEsol": 2.13, "r2SCAN+rVV10": 2.74, "HSE06": 2.51}, "clean": {"r2SCAN": 3.03, "PBEsol": 2.84, "r2SCAN+rVV10": 3.3, "HSE06": 3.06}}, "peak_traction_GPa": {"with_guests": {"r2SCAN": 20.5, "PBEsol": 19.8, "r2SCAN+rVV10": 21.0}, "clean": {"r2SCAN": 22.2, "PBEsol": 21.4, "r2SCAN+rVV10": 22.7}}, "cut": {"bonds_broken_in_the_cell": "4 Si–Si of 2.36 Å", "outermost_atoms": "4 Si on both faces", "gap_between_its_atomic_planes_ang": 2.36}, "perfect_crystal_r2SCAN": {"space_group": "Fd-3m (227)", "conventional_cell_to_which_the_indices_refer": {"a_ang": 5.44}, "gap_eV": 0.8, "atoms": [{"element": "Si", "neighbours_ang": "4 Si at 2.356", "bader_charge_e": 0.0}]}, "guest_in_the_crystal_r2SCAN": {"distance_from_the_cut's_middle_ang": 1.1, "neighbours_ang": "4 Si at 2.492", "bader_charge_e": 1.25, "expansion_along_the_normal_ang": 0.12, "gap_eV": 0.58, "starts_on_the_coarser_mesh": [{"start": "one of the search's", "ended": "as the one given"}, {"start": "a shake of the best", "energy_eV": 0.0}], "structure": {"cell_ang": [[7.693, 0.0, 0.0], [3.847, 6.663, 0.0], [0.0, 0.0, 18.966]], "atoms_ang": ["Si 1.923 1.110 1.400", "Si 3.872 2.235 2.026", "Si 3.865 2.232 4.382", "Si 5.770 3.331 5.197", "Si 5.770 3.331 7.537", "Si 7.696 4.443 8.298", "Si 7.691 4.441 10.651", "Si 9.617 5.552 11.411", "Si 9.617 5.552 13.750", "Si 11.525 6.654 14.568", "Si 11.471 6.623 16.915", "Si 3.845 4.443 1.189", "Si 5.770 5.523 2.026", "Si 5.770 5.531 4.382", "Si 7.694 6.662 5.142", "Si 7.693 6.663 7.505", "Si 9.617 7.770 8.298", "Si 9.617 7.775 10.651", "Si 11.538 8.884 11.448", "Si 11.536 8.886 13.810", "Si 13.463 10.011 14.568", "Si 13.463 10.074 16.915", "Si 15.392 11.101 17.783", "Si 5.770 1.109 1.189", "Si 7.668 2.235 2.026", "Si 7.675 2.232 4.382", "Si 9.617 3.332 5.142", "Si 9.617 3.331 7.505", "Si 11.538 4.443 8.298", "Si 11.542 4.441 10.651", "Si 13.463 5.550 11.448", "Si 13.463 5.548 13.810", "Si 15.402 6.654 14.568", "Si 15.456 6.623 16.915", "Si 17.310 7.779 17.783", "Si 7.695 4.443 1.189", "Si 9.617 5.552 1.983", "Si 9.617 5.552 4.349", "Si 11.539 6.662 5.142", "Si 11.540 6.663 7.505", "Si 13.463 7.773 8.297", "Si 13.463 7.773 10.661", "Si 15.388 8.884 11.448", "Si 15.391 8.886 13.810", "Si 17.310 9.994 14.613", "Si 17.310 9.994 16.977", "Si 19.228 11.101 17.783", "Ti 13.463 7.773 17.868"]}}, "guest_on_a_face_r2SCAN": {"face": "upper", "height_over_the_host's_outermost_atom_ang": -1.32, "neighbours_ang": "1 Si at 2.357, 3 Si at 2.571, 3 Si at 2.647, 3 Si at 2.662", "bader_charge_e": 1.21, "slab_gap_eV": 0.0, "work_function_eV": {"upper_face": 4.9, "lower_face": 4.67}, "starts_on_the_coarser_mesh": [{"start": "one of the search's", "ended": "as the one given"}, {"start": "one of the search's", "energy_eV": 0.02, "face": "upper", "height_over_the_host's_outermost_atom_ang": -2.05, "neighbours_ang": "1 Si at 2.523, 2 Si at 2.732, 1 Si at 2.744, 1 Si at 2.795, 1 Si at 2.822, 1 Si at 2.855, 1 Si at 3.012"}, {"start": "a trial of moments on the proposal", "energy_eV": 0.01}, {"start": "a trial of moments on the proposal", "energy_eV": 0.1, "face": "upper", "height_over_the_host's_outermost_atom_ang": -2.03, "neighbours_ang": "1 Si at 2.540, 1 Si at 2.599, 1 Si at 2.644, 1 Si at 2.717, 1 Si at 2.802, 1 Si at 2.838, 1 Si at 2.914", "moment_muB": 0.84}, {"start": "a shake of the best", "energy_eV": 0.0}, {"start": "a shake of a magnetic form", "energy_eV": 0.1, "face": "upper", "height_over_the_host's_outermost_atom_ang": -2.03, "neighbours_ang": "1 Si at 2.539, 1 Si at 2.592, 1 Si at 2.646, 1 Si at 2.705, 1 Si at 2.803, 1 Si at 2.828, 1 Si at 2.918", "moment_muB": 0.83}], "structure": {"cell_ang": [[7.693, 0.0, 0.0], [3.847, 6.663, 0.0], [0.0, 0.0, 29.0]], "atoms_ang": ["Si 1.920 0.032 6.338", "Si 3.845 1.152 5.851", "Si 3.845 2.286 9.403", "Si 5.771 3.315 10.251", "Si 5.768 3.331 12.532", "Si 7.691 4.442 13.317", "Si 7.691 4.442 15.672", "Si 9.615 5.552 16.458", "Si 9.630 5.547 18.825", "Si 11.538 6.604 19.742", "Si 13.454 7.782 22.430", "Si 3.845 3.122 7.169", "Si 5.769 4.515 7.122", "Si 5.767 5.479 9.342", "Si 7.691 6.653 10.074", "Si 7.691 6.663 12.532", "Si 9.615 7.773 13.317", "Si 9.615 7.773 15.672", "Si 11.538 8.883 16.458", "Si 11.538 8.888 18.754", "Si 13.513 10.028 19.740", "Si 13.632 10.095 22.191", "Si 15.385 13.136 22.198", "Si 5.769 0.032 6.338", "Si 7.691 1.153 5.842", "Si 7.691 2.283 9.396", "Si 9.612 3.315 10.251", "Si 9.615 3.331 12.532", "Si 11.538 4.442 13.317", "Si 11.538 4.442 15.672", "Si 13.461 5.552 16.458", "Si 13.447 5.547 18.825", "Si 15.385 6.666 19.494", "Si 15.385 6.671 21.820", "Si 17.315 7.782 22.430", "Si 7.691 3.121 7.164", "Si 9.614 4.515 7.122", "Si 9.616 5.479 9.342", "Si 11.538 6.654 10.077", "Si 11.538 6.663 12.532", "Si 13.461 7.773 13.317", "Si 13.461 7.773 15.672", "Si 15.385 8.883 16.458", "Si 15.385 8.905 18.825", "Si 17.256 10.028 19.740", "Si 17.137 10.095 22.191", "Si 19.231 11.101 22.404", "Ti 11.538 8.885 21.111"]}}, "clean_slab_r2SCAN": {"ionisation_energy_of_the_highest_filled_level_which_may_be_a_surface_state_eV": 4.97, "largest_move_from_the_crystal's_sites_ang": 1.62, "gain_over_the_plane's_own_cell_by_reconstructing_J_per_m2": 0.12}, "rigid_opening_with_guests_r2SCAN": {"columns": ["opening_ang", "energy_J_per_m2", "traction_GPa", "gap_eV", "largest_moment_muB"], "rows": ["0 | 0.0 | 0.01 | 0.58 | –", "0.25 | 0.231 | 15.7 | 0.56 | –", "0.45 | 0.595 | 19.8 | 0.53 | –", "0.6 | 0.899 | 20.5 | 0.5 | –", "0.65 | 1.002 | 20.5 | 0.5 | –", "0.9 | 1.498 | 18.9 | 0.42 | –", "1.4 | 2.306 | 13.1 | 0.0 | 0.48", "2.2 | 2.896 | 2.63 | 0.0 | 0.62", "apart | 3.054 | – | 0.0 | 0.73"]}, "rigid_opening_clean_r2SCAN": {"columns": ["opening_ang", "energy_J_per_m2", "traction_GPa", "gap_eV", "largest_moment_muB"], "rows": ["0 | 0.0 | 0.01 | 0.81 | –", "0.25 | 0.252 | 17.1 | 0.78 | –", "0.45 | 0.648 | 21.6 | 0.74 | –", "0.6 | 0.979 | 22.2 | 0.7 | –", "0.65 | 1.09 | 22.2 | 0.68 | –", "0.9 | 1.627 | 20.5 | 0.51 | –", "1.4 | 2.517 | 13.9 | 0.2 | 0.09", "2.2 | 3.052 | 2.63 | 0.53 | 0.24", "apart | 3.193 | – | 0.68 | 0.26"]}, "notes_on_the_results": {"doubts": ["From either of two starts, a single point for PBEsol's value kept under half the moments of the state that it repeats, so it may be another magnetic state's.", "The clean slab's relaxation reaches its held middle, whose bonds changed by up to 4.2% and whose forces reach 0.6 eV/Å. So a thicker slab may give a lower work."]}, "run_times": ["r²SCAN relaxation of the crystal, in VASP (2 atoms): 70 s on 16 vCPUs (AMD EPYC).", "a search of cuts and their faces on the learned potential PET-MAD (12 atoms): 92 s on 16 vCPUs (AMD EPYC).", "r²SCAN relaxation of a slab, in VASP, 2 runs (12 atoms): 86 to 318 s each on 16 vCPUs (AMD EPYC).", "r²SCAN relaxation of a slab, from a shake, in VASP (12 atoms): 446 s on 16 vCPUs (AMD EPYC).", "a search of faces in a wider cell on the learned potential PET-MAD (48 atoms): 636 s on 16 vCPUs (AMD EPYC).", "r²SCAN relaxation of a slab, in VASP, 6 runs (48 atoms): 457 to 6,501 s each on 32 vCPUs (AMD EPYC, Intel Xeon).", "r²SCAN trial of moments, in VASP, 5 runs (48 atoms): 278 to 1,356 s each on 32 vCPUs (AMD EPYC, Intel Xeon).", "r²SCAN relaxation of a slab, from a shake, in VASP, 3 runs (48 atoms): 599 to 2,133 s each on 32 vCPUs (AMD EPYC, Intel Xeon).", "a search of a guest's sites on the learned potential PET-MAD (48 atoms): 441 s on 16 vCPUs (AMD EPYC).", "r²SCAN single point of the closed cell, in VASP, 5 runs (48 atoms): 81 to 323 s each on 32 vCPUs (AMD EPYC).", "r²SCAN single point of a slab, in VASP, 6 runs (48 atoms): 183 to 2,797 s each on 32 vCPUs (AMD EPYC).", "r²SCAN single point of a partly opened cut, in VASP, 14 runs (48 atoms): 276 to 3,520 s each on 32 vCPUs (AMD EPYC, Intel Xeon).", "PBEsol relaxation of the crystal, in VASP (2 atoms): 32 s on 16 vCPUs (AMD EPYC).", "PBEsol single point of the closed cell, in VASP, 2 runs (48 atoms): 170 to 273 s each on 32 vCPUs (AMD EPYC).", "PBEsol single point of a slab, in VASP, 5 runs (48 atoms): 252 to 1,151 s each on 32 vCPUs (AMD EPYC, Intel Xeon).", "PBEsol single point of a partly opened cut, in VASP, 2 runs (48 atoms): 192 to 477 s each on 32 vCPUs (AMD EPYC).", "r²SCAN+rVV10 single point of the closed cell, in VASP, 2 runs (48 atoms): 170 to 305 s each on 32 vCPUs (AMD EPYC, Intel Xeon).", "r²SCAN+rVV10 single point of a slab, in VASP, 4 runs (48 atoms): 531 to 1,866 s each on 32 vCPUs (AMD EPYC).", "r²SCAN+rVV10 single point of a partly opened cut, in VASP, 2 runs (48 atoms): 389 to 390 s each on 32 vCPUs (AMD EPYC).", "HSE06 single point of the closed cell, in VASP, 2 runs (48 atoms): 252 to 854 s each on 32 vCPUs (AMD EPYC).", "HSE06 single point of a slab, in VASP, 2 runs (48 atoms): 743 to 1,420 s each on 32 vCPUs (AMD EPYC).", "r²SCAN relaxation of the crystal with its guest, in VASP (48 atoms): 670 s on 32 vCPUs (AMD EPYC).", "r²SCAN relaxation of the crystal with its guest, from a shake, in VASP (48 atoms): 421 s on 32 vCPUs (Intel Xeon)."]}